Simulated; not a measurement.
{"formula": "Y2VRu5Si2", "space_group": "P4/mbm", "property": "plasma frequency and Fermi velocity", "method": {"name": "r²SCAN", "program": "The DFT code and BoltzTraP2 26.3.1", "known_error": "In our tests on 28 metals, its plasma frequencies missed the measured ones by 13% in the median and were mostly too high, most of all in the magnets Fe and FeSn, at 1.7 and 2.6 times the measured."}, "notes": ["BoltzTraP2 interpolated the bands from 200 irreducible k-points. The sums over the Fermi surface are at 300 K, without spin–orbit coupling. The plasma frequency is Drude's, unscreened. All electrons are taken to have one mean free path λ, which isn't calculated. Correlations that make electrons heavier are left out."], "structure": {"cell": {"a": 9.929, "c": 3.17}, "sites": [["Y", "4g", 0.173, 0.673, 0], ["V", "2a", 0, 0, 0], ["Ru", "2c", 0, 0.5, 0.5], ["Ru", "8j", 0.0663, 0.2035, 0.5], ["Si", "4g", 0.3724, 0.8724, 0]], "relaxed_in": "r²SCAN", "starting_structure": "a guess, made by putting other elements into a known structure and scaling its cell"}, "values": {"plasma_frequency_eV": 2.46, "rms_fermi_velocity_1e5_m_per_s": 3.48, "resistivity_times_mean_free_path_1e-16_ohm_m2": 30.9, "lowest_plasma_frequency_eV": 2.07, "highest_plasma_frequency_eV": 3.09, "resistivity_times_mean_free_path_along_best_axis_1e-16_ohm_m2": 19.0, "resistivity_times_mean_free_path_along_worst_axis_1e-16_ohm_m2": 44.7}, "ground_state": {"method": "r²SCAN", "program": "dft", "energy_above_hull_meV_per_atom": 8, "magnetic_order": "none"}, "notes_on_the_results": {"notes": ["The plasma frequency is 2.07 eV in the ab plane and 3.09 along c, with a root mean square of 2.46. On their own k-mesh, these sums have 0.30 states per eV and atom at the Fermi level.", "The resistivity times λ is 44.7 × 10⁻¹⁶ Ω m² in the ab plane and 19.0 along c, with a harmonic mean of 30.9."]}, "run_times": {"this_property": ["r²SCAN single point with band energies, 5 runs (20 atoms, 144 k-points): from 16 s (bands at 42 k-points) to 69 s (bands at 320 k-points) on 16 vCPUs (Intel Xeon), summing to 3.4 min.", "BoltzTraP2, band interpolation and Boltzmann transport, 3 runs (20 atoms): from 3 s (10 bands, 84 irreducible k-points) to 5 s (10 bands, 200 irreducible k-points) on 4 vCPUs (AMD EPYC), summing to 12 s.", "Together these used 55 vCPU-minutes."]}}